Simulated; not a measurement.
{"film": "amorphous In–Ga–Zn oxide (In:Ga:Zn = 4:1:1)", "defect": "one H in an oxygen vacancy", "series": "Single H atoms in oxygen vacancies in amorphous In–Ga–Zn oxide (In:Ga:Zn = 4:1:1), from site to site", "method": "Plane-wave PAW DFT in our DFT code, at the one k-point (¼, ¼, ¼) and at the film's own fixed lattice. r²SCAN found the structures, with the middle of a smooth cutoff at 330 eV in the searches and then at 540 eV. HSE06, DD-PBE0 and HISS are single points at those structures, at 510 eV. DD-PBE0 has 1/ε∞ = 0.257 of exact exchange, by the film's calculated ε∞, and HISS is a double range-separated hybrid. An even number of electrons was relaxed without spin, and then tested for a lower magnetic state in r²SCAN, but in the hybrids only at saddles with a narrow gap. \"HSE06, relaxed\" is no single point, but has each structure converged again in HSE06. At each charge DFT relaxed starting structures about the site, and for a full shell that stayed there a learned potential proposed more. The lowest form at the site was taken, which needn't be the lowest in the cell. Where hops were searched, it then settled, step by step, into any lower minimum that it reaches with its electrons kept, either over less than 0.2 eV or, if that minimum is no hop away, by a way no higher than its lowest hop. Values are for the settled form unless they say otherwise. Only forms with the H on metal were searched, and a hydroxyl beside trapped electrons may lie lower. Further electrons count as the defect's if a metal within 4.2 Å of the H has a good share of them, so their trap may be a new bond beside it. Some starts at −1 moved metals or an O by 1 to 3 Å to make room for one, and how fast such a form arises is unknown. The learned potential followed up only the first round of those starts, and only where that gave a new or lower form. A hop moves an O or H by over 1.5 Å to another site, or changes what an H is bonded to. It keeps any trapped electrons at every minimum and saddle on its way, and in r²SCAN has a barrier back of at least 0.15 eV. Its barrier is r²SCAN's highest saddle over the start, with no zero-point energy or correction for images. Where it has several, those within 0.1 eV of that one were tested too, and some lower ones, as where its prefactor is large. Its rate adds the waiting time over any of them that lengthens the wait by a quarter or more in some method. An untested one may still be the slowest. A rate is along that one way, and counts no time in any minimum but the start. A hop's end may fall further. A single hop may be undone, so these aren't the activation energies of diffusion. Climbing-image nudged elastic bands (NEBs) ran towards the likeliest neighbouring minima. A saddle was sought at each hump, and any that converged was relaxed down both sides, until saddles, or NEBs with no hump, joined the two ends, or a few rounds had run. The lowest hops found are given, with each sort of end in turn. Rates are from harmonic transition-state theory with quantum modes and no thermal expansion, times Skodje and Truhlar's tunnelling factor for a parabolic barrier. A prefactor is one saddle's rate divided by exp(−barrier/kT), so it includes the zero-point energy, which the barrier leaves out. Every method's rate has r²SCAN's prefactor, in which any other mode within 15 cm⁻¹ of zero counts as 15. The modes are the whole cell's, at the lower cutoff. Structures and charges are r²SCAN's. In, Ga and Zn count as bonded to O within 2.65, 2.35 and 2.5 Å, and to H within 2.45, 2.2 and 2.25. A bond to O is broken or made if it passes that by 0.15 Å on both sides. Coordinates are in Å from the O, the vacant site, the H or the middle of two H.", "film's_making": "The film is modelled by 7 cubic, periodic and stoichiometric cells of 174 atoms, with no surface and no hydrogen of their own. A learned potential cooled each from a melt, at 10 K/ps from 1,900 to 700 K, at no pressure. 1 more of this film's cells was dropped for beginning to crystallise. r²SCAN relaxed the cells to zero pressure, though a cube keeps a shear stress of about 1 GPa, and aged them: it put a vacancy (neutral, and +2) or a proton at each O, or a hydride beside each metal atom, relaxed, undid that and relaxed again, and kept any form that was over 0.04 eV lower with no O–O or metal–metal bond. A wider search can still find lower ones. A sputtered or ALD film isn't made so, and its structure may differ.", "known_errors": "At 34 sites r²SCAN's search was repeated with twice the effort and another seed. Of their 50 lowest barriers, 37 stayed within 0.05 eV. The rest moved by a median of 24%, and three several-fold, mostly as the defect began in another form. At the full cutoff and with opposite finite differences, 12 hops' r²SCAN prefactors moved by 0.08 of a decade (root mean square; 20%), but the harmonic approximation itself wasn't tested. Converged again in cells eight times as large, in r²SCAN at the lower cutoff, 61 barriers moved by 0.10 eV (root mean square; 12% of their mean), and most where the defect rearranges the film widely. Nine more had saddles whose filled level lay over r²SCAN's conduction edge or within 0.3 eV of it, and at least four of those ionised. Even with their electrons kept at the defect, the nine fell by 25% on average (17% in HSE06 at those structures), and two by over 75%. At the same structures, 31 r²SCAN barriers differed in VASP by 0.05 eV (root mean square; 6%). Against the RPA at the same structures, 36 barriers of defects with H were on average 12% lower in r²SCAN, and 7 to 8% in HSE06 and DD-PBE0, while HISS's scattered by 12%. For 24 of bare vacancies, the root mean square difference was 5% in HSE06 and DD-PBE0, 10% in r²SCAN and 14% in HISS.", "lab_check": "We found no measured barrier or rate that is known to be this defect's, so these values are unchecked. Models of films' anneals and transistors' drift that were built on like calculations have missed their tests against measurements.", "cell": {"atoms": "In48 Ga12 Zn12 O102", "side_Å": 13.16, "film's_density_g/cm³": 6.37}, "site": "cell 1, site 140 (InGa2), an O that was chosen at random, apart from its cell's others", "charges": [{"charge": "+1", "start": {"vacant_O_site_in_the_perfect_film": {"its_metals_(and_how_many_O_each_has)": "Ga at 1.85 Å (4 O), Ga at 1.87 Å (5 O), In at 2.13 Å (6 O)", "Bader_charge_e": -1.32, "electron's_potential_energy_over_the_mean_at_O_eV": -0.22}, "hydrogen_is": "H on metal", "hydrogen": [{"nearest_O_Å": 2.61, "its_metals": "Ga at 1.63 Å (3 O), In at 1.88 Å (5 O)", "Bader_charge_e": -0.46}]}, "search": "74 relaxations at neighbouring places, 29 NEBs and 33 saddles", "ionising": "It can give electrons to the conduction band, as it becomes a hydroxyl. In r²SCAN the lowest such way found has its top 1.09 eV over the start. That is only an upper bound, and has no rate, since the band lies well over its true edge at this k-point.", "hops": [{"hop": "H moves among the metals", "saddles_on_the_way": 3, "at_the_highest": "a rearrangement on the way", "H_moves_Å": [1.53], "film's_change": {"furthest_move": "O by 1.44 Å", "move_over_0.5_Å": "3 O, 1 Ga and 1 Zn", "bonds_broken": "1 Ga–O and 2 Zn–O", "bonds_made": "1 In–O, 1 Ga–O and 2 Zn–O"}, "saddle": {"its_unstable_mode_moves_most": "H", "hydrogen": [{"nearest_O_Å": 2.612, "its_metals": "Ga at 1.74 Å (3 O), Ga at 2.08 Å (4 O), In at 2.22 Å (5 O)", "Bader_charge_e": -0.51}], "atoms_within_3.5_Å_of_the_moving_H_xyz": "H 0.00 0.00 0.00; Ga -0.67 -1.03 -1.24; Ga -0.49 1.88 0.73; In 1.84 -0.35 1.19; O 1.50 1.79 1.17; O -2.44 -0.71 -0.88; O 0.36 -0.48 2.68; O -0.02 -0.31 -2.81; O -0.02 2.71 -0.85; O -0.48 -2.77 -0.75; O -2.41 2.20 0.17; O 2.13 -1.93 -1.84; O -1.00 2.19 2.49", "imaginary_wavenumber_cm⁻¹": 98}, "end": {"hydrogen_is": "H on metal", "hydrogen": [{"nearest_O_Å": 2.645, "its_metals": "Ga at 1.58 Å (3 O)", "Bader_charge_e": -0.42}]}, "end_over_the_start_eV": {"r²SCAN": 0.13, "HSE06": 0.21, "DD-PBE0": 0.21, "HISS": 0.31, "HSE06, relaxed": 0.2}, "barrier_eV": {"r²SCAN": 0.42, "HSE06": 0.42, "DD-PBE0": 0.42, "HISS": 0.52, "HSE06, relaxed": 0.45}, "barrier's_range_across_methods": {"eV": 0.1, "percent_of_their_mean": 22}, "zero-point_change_eV": -0.06, "other_saddles_that_slow_it": [{"over_r²SCAN's_highest_eV": {"r²SCAN": -0.08, "HSE06": -0.06, "DD-PBE0": -0.07, "HISS": -0.07}, "imaginary_wavenumber_cm⁻¹": 80, "zero-point_change_eV": -0.03, "prefactor_THz": {"100 °C": 1.4, "250 °C": 1.2, "400 °C": 1.2}}], "rates": {"100 °C": {"prefactor_THz": 5.0, "log10_of_the_rate_per_second": {"r²SCAN": 7.0, "HSE06": 6.9, "DD-PBE0": 6.8, "HISS": 5.6, "HSE06, relaxed": 6.5}, "range_in_decades": 1.4, "H's_rate_over_D's": 1.3}, "250 °C": {"prefactor_THz": 3.3, "log10_of_the_rate_per_second": {"r²SCAN": 8.3, "HSE06": 8.3, "DD-PBE0": 8.2, "HISS": 7.4, "HSE06, relaxed": 8.0}, "range_in_decades": 1.0, "H's_rate_over_D's": 1.2}, "400 °C": {"prefactor_THz": 2.7, "log10_of_the_rate_per_second": {"r²SCAN": 9.1, "HSE06": 9.0, "DD-PBE0": 9.0, "HISS": 8.3, "HSE06, relaxed": 8.8}, "range_in_decades": 0.8, "H's_rate_over_D's": 1.1}}, "notes": ["Its rates, and H's over D's (in r²SCAN), count the other saddle given too, while the barrier and the prefactor beside them are those of r²SCAN's highest alone. A height over it is from single points at both saddles, as the search left them, with spin tested only at a narrow gap. Relaxed HSE06 takes HSE06's."]}, {"hop": "from H on metal to a hydroxyl", "saddles_on_the_way": 2, "H_moves_Å": [1.85], "film's_change": {"furthest_move": "Ga by 1.00 Å", "move_over_0.5_Å": "1 Ga and 1 O", "bonds_broken": "1 Ga–O", "bonds_made": "2 Ga–O and 1 Zn–O"}, "saddle": {"its_unstable_mode_moves_most": "H", "hydrogen": [{"nearest_O_Å": 1.46, "its_metals": "Ga at 1.82 Å (3 O), In at 2.03 Å (5 O)", "Bader_charge_e": -0.09}], "atoms_within_3.5_Å_of_the_moving_H_xyz": "H 0.00 0.00 0.00; O 0.71 -0.84 -0.96; Ga -1.81 0.03 -0.20; In 0.27 0.77 1.85; Ga 0.30 0.23 -2.42; O 1.01 -1.51 1.70; O -1.43 0.65 -1.94; O -1.89 -1.80 0.14; O 2.32 0.93 1.01; In 0.00 -2.84 0.19; In 2.64 -1.11 -0.03; O 1.63 1.54 -2.21; O -3.40 0.70 0.41", "imaginary_wavenumber_cm⁻¹": 1182}, "end": {"hydrogen_is": "a hydroxyl", "hydrogen": [{"nearest_O_Å": 0.98, "next_O_Å": 2.39, "between_those_O_Å": 2.81, "nearest_O's_metals": "Ga at 1.89 Å (4 O), In at 2.24 Å (6 O), In at 2.64 Å (6 O)", "Bader_charge_e": 0.52}], "trapped_electrons": {"of_the_highest_filled_level": "In with 5 O has 17% (and gains 0.60 e), Ga with 3 O has 16% (and gains 0.57 e)", "closest_of_those_metals": "In–Ga at 2.74 Å, against 3.54 in the perfect film"}}, "end_over_the_start_eV": {"r²SCAN": 0.38, "HSE06": 0.22, "DD-PBE0": 0.23, "HISS": 0.39, "HSE06, relaxed": 0.26}, "barrier_eV": {"r²SCAN": 1.24, "HSE06": 1.25, "DD-PBE0": 1.28, "HISS": 1.53, "HSE06, relaxed": 1.3}, "barrier's_range_across_methods": {"eV": 0.29, "percent_of_their_mean": 22}, "zero-point_change_eV": -0.08, "rates": {"100 °C": {"prefactor_THz": 43.0, "log10_of_the_rate_per_second": {"r²SCAN": -3.2, "HSE06": -3.3, "DD-PBE0": -3.6, "HISS": -7.1, "HSE06, relaxed": -3.9}, "range_in_decades": 3.9, "H's_rate_over_D's": 3.4}, "250 °C": {"prefactor_THz": 15.0, "log10_of_the_rate_per_second": {"r²SCAN": 1.2, "HSE06": 1.1, "DD-PBE0": 0.9, "HISS": -1.6, "HSE06, relaxed": 0.6}, "range_in_decades": 2.8, "H's_rate_over_D's": 2.1}, "400 °C": {"prefactor_THz": 9.8, "log10_of_the_rate_per_second": {"r²SCAN": 3.7, "HSE06": 3.6, "DD-PBE0": 3.4, "HISS": 1.5, "HSE06, relaxed": 3.2}, "range_in_decades": 2.2, "H's_rate_over_D's": 1.8}}}, {"hop": "H moves among the metals", "saddles_on_the_way": 4, "H_moves_Å": [3.9], "film's_change": {"furthest_move": "O by 1.13 Å", "move_over_0.5_Å": "3 O and 1 Ga", "bonds_broken": "3 In–O", "bonds_made": "2 In–O, 3 Ga–O and 2 Zn–O"}, "saddle": {"its_unstable_mode_moves_most": "H", "hydrogen": [{"nearest_O_Å": 2.442, "its_metals": "Ga at 2.08 Å (5 O), In at 2.24 Å (4 O)", "Bader_charge_e": -0.48}], "atoms_within_3.5_Å_of_the_moving_H_xyz": "H 0.00 0.00 0.00; Ga 0.06 1.66 -1.26; In 0.47 -1.92 1.05; O 2.05 -0.58 1.19; O -0.13 2.43 0.50; O -0.87 0.15 -2.33; In 1.13 1.34 1.84; O -1.15 -2.36 -0.21; In -2.49 -0.75 -1.04; O 2.18 1.71 -0.79; O -2.89 0.78 0.50; In 2.96 -0.17 -0.69; Zn -1.86 2.05 1.57; O -0.70 1.25 2.97"}, "end": {"hydrogen_is": "H on metal", "hydrogen": [{"nearest_O_Å": 2.507, "its_metals": "In at 1.88 Å (4 O), In at 2.20 Å (5 O)", "Bader_charge_e": -0.45}]}, "end_over_the_start_eV": {"r²SCAN": 1.11, "HSE06": 1.31, "DD-PBE0": 1.33, "HISS": 1.73, "HSE06, relaxed": 1.31}, "barrier_eV": {"r²SCAN": 1.46, "HSE06": 1.69, "DD-PBE0": 1.72, "HISS": 2.2, "HSE06, relaxed": 1.69}, "barrier's_range_across_methods": {"eV": 0.75, "percent_of_their_mean": 43}, "notes": ["It has no rates, as the start or the saddle has another imaginary mode, or the saddle none."]}], "notes": ["The search ended while the defect was still finding lower forms, so few of this one's hops were tried."]}], "note_on_the_runs": "A run of rough relaxations has up to four, with the time of all and the steps of the longest.", "run_times": ["rough r²SCAN relaxations of a search, in our DFT code, 17 runs (174 atoms): 387 to 695 s each on 8 vCPUs (AMD EPYC).", "rough r²SCAN bands, with their saddles and descents, in our DFT code, 29 runs (174 atoms): 177 to 2,693 s each on 8 vCPUs (AMD EPYC, AMD EPYC 9755).", "rough r²SCAN relaxations of a search, in our DFT code, 9 runs (174 atoms): 908 to 2,001 s each on 4 vCPUs (AMD EPYC 9755, Intel Xeon).", "r²SCAN saddle search and single point, in our DFT code, 4 runs (174 atoms): 297 to 415 s each on 8 vCPUs (AMD EPYC, AMD EPYC 9755, Intel Xeon).", "single points in HSE06, DD-PBE0, HISS, with the search for lower states, in our DFT code (174 atoms): 43 s on one H100.", "HSE06 saddle search and single point, in our DFT code (174 atoms): 38 s on one H100.", "r²SCAN relaxation and single point, in our DFT code, 3 runs (174 atoms): 290 to 327 s each on 8 vCPUs (AMD EPYC).", "single points in HSE06, DD-PBE0, HISS, with the search for lower states, in our DFT code, 5 runs (174 atoms): 40 to 57 s each on one H200.", "HSE06 relaxation and single point, in our DFT code, 3 runs (174 atoms): 23 to 36 s each on one H200.", "the whole cell's rough r²SCAN force constants, by finite differences, in our DFT code, 4 runs (174 atoms): 194 to 208 s each on one H100.", "HSE06 saddle search and single point, in our DFT code, 2 runs (174 atoms): 34 to 89 s each on one H200.", "the whole cell's rough r²SCAN force constants, by finite differences, in our DFT code (174 atoms): 217 s on one H200.", "single points in r²SCAN, HSE06, DD-PBE0, HISS, with the search for lower states, in our DFT code, 2 runs (174 atoms): 44 to 49 s each on one H100."]}